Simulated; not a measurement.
{"formula": "Fr2CrS2", "space_group": "Ibam", "property": "relaxed structure and formation energy", "method": {"name": "r²SCAN+rVV10", "program": "dft", "known_error": "On compounds with a large volume per atom in our tests, it missed measured formation enthalpies by 0.06 eV per atom and volumes by 1.7% on average."}, "notes": ["DFT took every step of the relaxation. No distortion of lower symmetry was looked for, except any that an order of spins or orbitals brings, so the crystal may be unstable against one.", "The values with spin–orbit coupling rest on a further run, with no atom moved and the spins started along c. All the others leave it out.", "The hull is built from a list of measured and predicted phases of these elements, in the same method. Most of those were relaxed by a learned potential and then loosely by DFT, which in a few left the potential's cell as it was.", "Our list of phases has no other structure of this formula, so none was compared.", "Nearly all the compounds of Fr from which the hull is built are copies of like elements' compounds, so a missing competing phase is likelier than usual.", "Francium has no stable isotope, so this crystal is radioactive.", "Without a U, the gap in r²SCAN+rVV10 of a compound with moments on an open d shell can be several times too narrow.", "r²SCAN+rVV10 can choose the wrong magnetic order, or give one to a crystal that really has none."], "values": {"formation_energy_eV_per_atom": -1.108, "energy_above_hull_meV_per_atom": 6, "band_gap_eV": 0.81, "gap_is_direct": false, "least_direct_gap_eV": 0.87, "density_g_per_cm3": 5.6, "volume_Å3_per_atom": 33.36, "magnetic_order": "antiferromagnetic", "kind_of_order_is_decided_in_this_method": true, "net_moment_μB_per_formula_unit": 0.0, "formation_energy_with_spin_orbit_eV_per_atom": -1.113, "band_gap_with_spin_orbit_eV": 0.81, "dimensions_of_bonding": 3, "is_polar": false, "nearest_neighbours_Å": {"Cr–S": 2.4, "Fr–S": 3.56}, "neighbours": {"Fr": "6 S at 3.56 to 3.86 Å and 2 Cr at 3.64 Å", "Cr": "4 S at 2.40 Å [CrS₄, with angles of 96, 106 and 129°]", "S": "2 Cr at 2.40 Å (84° apart) and 6 Fr at 3.56 to 3.86 Å"}, "shortest_distances_of_other_pairs_Å": {"Cr–Cr": 3.23, "Fr–Fr": 3.96}, "lowest_mixture_of_other_formulas": [{"formula": "Fr2S", "space_group": "Pnma", "share_of_atoms": 0.5, "formation_energy_eV_per_atom": -1.187, "structure_is_by_analogy": true}, {"formula": "FrCr3S3", "space_group": "P6_3/m", "share_of_atoms": 0.35, "formation_energy_eV_per_atom": -0.985, "structure_is_by_analogy": true}, {"formula": "FrCr3S5", "space_group": "C2/m", "share_of_atoms": 0.15, "formation_energy_eV_per_atom": -1.174, "structure_is_by_analogy": true}], "energy_above_that_mixture_meV_per_atom": 6}, "structure": {"cell": {"a": 7.196, "b": 14.343, "c": 6.464}, "sites": [["Fr", "8j", 0.1586, 0.3505, 0], ["Cr", "4a", 0, 0, 0.25], ["S", "8j", 0.144, 0.1009, 0]], "relaxed_in": "r²SCAN+rVV10", "before_relaxation": {"source": "a guess, made by putting other elements into another crystal's structure, with its cell estimated from like compounds, by learned potentials and a fit to DFT's volumes", "space_group": "Ibam", "cell": {"a": 7.539, "b": 14.003, "c": 6.499}, "sites": [["Fr", "8j", 0.1602, 0.3521, 0], ["Cr", "4a", 0, 0, 0.25], ["S", "8j", 0.1585, 0.0966, 0]]}}, "notes_on_the_results": {"notes": ["Through its 4 S, Cr shares edges with 2 Cr. That count leaves out Fr.", "The formation energy is relative to bcc Fr (a calculated form, as the solid has never been made), antiferromagnetic bcc Cr and orthorhombic S₈.", "The relaxed crystal is itself among the listed phases, one built by analogy.", "The band gap is indirect, from a point near k = (0, 0, 0.57) to a point near k = (0.61, 0, 0). The least direct gap lies at a point near k = (0.01, 0.99, 0.27). Here k is in the reciprocal axes of the conventional cell."]}, "run_times": {"relaxation_and_ground_state": ["r²SCAN+rVV10 single point (10 atoms, 32 k-points, spin-polarised): 2.0 min on 4 vCPUs (Intel Xeon).", "r²SCAN+rVV10 single point, 10 runs (spin-polarised): from 27 s (10 atoms, 128 k-points, light settings) to 2.5 min (20 atoms, 64 k-points, light settings) on 16 vCPUs, summing to 12 min.", "r²SCAN+rVV10 relaxation, 2 runs (10 atoms, spin-polarised): 2.2 min (48 k-points, 5 steps) and 2.9 min (135 k-points, 6 steps) on 16 vCPUs (Intel Xeon).", "r²SCAN+rVV10 single point with band energies, 3 runs (10 atoms, 128 k-points, spin-polarised): from 53 s (bands at 15 k-points) to 1.9 min (bands at 90 k-points) on 16 vCPUs (Intel Xeon), summing to 4.0 min.", "r²SCAN+rVV10 single point with band energies (10 atoms, 32 k-points, bands at 12 k-points, spin-polarised): 3.1 min on 4 vCPUs (Intel Xeon).", "r²SCAN+rVV10+SOC single point with band energies (10 atoms, 32 k-points, bands at 12 k-points): 2.6 min on 16 vCPUs (Intel Xeon).", "Together these used 6.6 vCPU-hours."]}}